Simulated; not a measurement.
{"formula": "MgTi2In2", "space_group": "P4/mbm", "property": "magnetic ground state among collinear orders", "method": {"name": "r²SCAN", "program": "dft", "known_error": "On metals with no moment on V to Ni or in an f shell in our tests, it told rightly whether a magnet has a net moment or is an antiferromagnet in 4 of 7, gave moments to 7 of 18 that have no magnetic order, and made weak magnets' moments several times too large. Its competing phases and elements may have used any of our builds. Put on one zero, their energies agreed within 0.13 meV per atom in nine of ten, but about one magnetic run in fifty ended in another state."}, "notes": ["The moments are spins alone, and a site's is that within a sphere whose radius is about 0.4 of its atom's shortest bond.", "r²SCAN can give a metal moments that are too large, or that the real one lacks, and can choose the wrong order."], "caution": "Some of these results are doubtful; see the notes after them.", "structure": {"cell": {"a": 7.701, "c": 3.509}, "sites": [["Mg", "2a", 0, 0, 0], ["Ti", "4h", 0.1674, 0.6674, 0.5], ["In", "4g", 0.3664, 0.8664, 0]], "relaxed_in": "r²SCAN", "starting_structure": "a guess, made by putting other elements into a structure that a learned potential had relaxed, and scaling its cell"}, "values": {"magnetic_order": "antiferromagnetic", "kind_of_order_is_decided_in_this_method": true, "net_moment_μB_per_formula_unit": 0.0, "site_moments_μB": {"Ti": [1.14, -1.14]}, "list_of_orders": [{"order": "the ground state's order (spins opposed in all of the Ti–Ti pairs at 3.51 Å, none at 3.65 Å and all at 4.05 Å)", "energy_meV_per_magnetic_atom": -63}, {"order": "spins opposed in none of the Ti–Ti pairs at 3.51 Å, none at 3.65 Å and all at 4.05 Å (0.9 μB on Ti)", "energy_meV_per_magnetic_atom": -25}, {"order": "spins opposed in all of the Ti–Ti pairs at 3.51 Å, all at 3.65 Å and half at 4.05 Å (0.8 μB on Ti)", "energy_meV_per_magnetic_atom": -7.5}, {"order": "spins opposed in all of the Ti–Ti pairs at 3.51 Å, none at 3.65 Å and none at 4.05 Å (0.8 μB on Ti)", "energy_meV_per_magnetic_atom": -1.4}, {"order": "parallel spins (0.3 μB on Ti)", "energy_meV_per_magnetic_atom": 0}]}, "ground_state": {"method": "r²SCAN", "program": "dft", "energy_above_hull_meV_per_atom": 167}, "notes_on_the_results": {"notes": ["By their coarse meshes of k-points, the list's energies can be several meV off.", "The crystal's relaxation moved far from the starting structure.", "Spins are opposed in all of the Ti–Ti pairs at 3.51 Å and in none at 3.65 Å.", "This is the lowest state found from 24 collinear starts. The list's distances and energies, per Ti, are from rougher runs with fewer k-points, on one structure close to the final one. With the two compared states relaxed and with the full k-points, this state lies 54 meV per Ti below parallel spins. The list leaves out further states, from +1.7 up."]}}